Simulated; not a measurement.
{"reaction": "RuO4 + CO → RuO3 + CO2", "what": "Abstraction in the gas: CO takes O from Ru.", "about": "One reaction of two uncharged molecules in the gas. The first is a precursor for atomic layer or chemical vapour deposition, a fragment of one or the product of its earlier exchanges, and the other a co-reactant, etchant, by-product or radical that it may meet. Such reactions run where doses overlap, and are only analogues of those on a surface. The reaction was listed by rule, so the same pair may react faster in another way, and its molecules may never have been made. Each is taken as a monomer, though some, such as BH3 and many of Al's, dimerise. Formulas show which atoms are joined, and no multiple bonds.", "method": {"program": "PySCF 2.15.1, in Gaussian basis sets with density fitting. Elements beyond Kr have scalar-relativistic core potentials, and lighter ones no relativity.", "search": "The learned potential OrbMol-v2 searched each molecule's shapes, conformers and spins. It sought the path from random guesses with the bonds half made, and by drawing the free molecules together, and followed each saddle down on both sides. Isomers of one complex are taken to interconvert freely.", "structures": "The lowest few forms of each molecule and the lowest path's saddles were relaxed in ωB97X-D3(BJ), in def2-TZVP with def2-SVP on C and H. So were that path's intermediates, and the reactants' complex and the deepest one where the potential binds them by over 34 kJ/mol, in one whole spin. That functional also gave the harmonic vibrations (by finite differences), the dipoles, the Mayer bond orders and the Hirshfeld charges, whose free atoms are spherical, spin-restricted Hartree–Fock ones.", "energies": "Single points on those structures in def2-TZVPD, with no counterpoise correction. ωB97M-V is the main method, and each molecule has the spin that is lowest in it. Open shells are unrestricted, and so is a singlet saddle, pair's complex or molecule with a partly filled d shell, where ωB97X-D3(BJ) finds that lower. Those states were tested for stability only in that functional, from which the others start. The d⁰ molecules of Cr, Ru and Os were tested too, unless a doubt says otherwise, but are taken as open shells only where all four functionals prefer that by 8 kJ/mol or more, since exact exchange favours it. Other singlet molecules are restricted and untested. r²SCAN has no exact exchange, and usually puts barriers too low. Spin–orbit coupling is left out, but for the levels of free O, OH and halogen atoms, which are from separate first-order PBE0 runs in our DFT code.", "CCSD(T)": "On restricted Hartree–Fock orbitals with a frozen core, in def2-TZVPP, plus MP2's change on going to def2-QZVPP. It isn't extrapolated to a complete basis. Transition metals' outer s and p shells, and the d shells of Ga to Br and In to I, are correlated in these valence bases with no counterpoise correction, which overbinds their saddles and complexes (by up to 26 kJ/mol, or 39%, in a few tests in MP2).", "thermal_terms": "Ideal gases at 1 bar, of rigid rotors with unscaled harmonic vibrations, each in one conformer. The entropy of modes under about 100 cm⁻¹ is damped by Grimme's formula. All the methods share these terms.", "rates": "Transition-state theory from the free reactants over each saddle, with Eckart's tunnelling. That is in series with their meeting, as hard spheres 5 Å across, and with the products' parting, by detailed balance with such a meeting (or for a single product, with its falling apart at kT/h). They're forward rates, in the limit of high pressure, with any complex in a steady state. An error of 10 kJ/mol changes one eightfold at 300 °C. The shared entropies' error can be tenfold too, and isn't in the spread."}, "known_errors": ["Against measurements on small molecules, ωB97M-V missed three of our five marks. Its reaction enthalpies are off by 7 kJ/mol on average (8%) in 27 cases with no transition metal, which passed, and by 20 (24%) in 14 with one, which missed. Its 16 rates of abstraction are off threefold on average, which passed. Its 12 other rates are off twentyfold, and their changes between like cases by 106%, which missed. The worst are its only two of transition metals: Ti(NMe2)4 with NH3 is ten million times too slow, for no known reason, and Fe(CO)4 with H2, which changes spin, 20,000 times too fast. Its 20 activation energies are off by 7 kJ/mol (42%), which missed. In that order CCSD(T), which lacks that Ti case, is off by 6%, 16%, elevenfold, eightfold and 21%. Four more cases have no calculated rate. Nearly all the rates are of silanes and germanes, and none is of Mo, W, Ru, Rh or Ir, nor of an exchange between centres, a silylation, an addition to an oxo or a transfer of O.", "In 47 random cases with a rate, most of them small, a separate search from other random starts gave one over ten times higher in 1 (2%), by 300,000 times, and over ten times lower in 2.", "DFT refines only the potential's lowest saddle for a stage, unless that fails. "], "molecules": {"RuO4": {"spin": "singlet", "reacting_bonds": ["Ru–O 1.66 Å, order 1.58"], "charges_e": ["Ru +1.07"], "dipole_D": 0.0, "symmetry_number": 12}, "CO": {"spin": "singlet", "dipole_D": 0.09, "symmetry_number": 1}, "RuO3": {"spin": "singlet", "charges_e": ["Ru +0.79"], "dipole_D": 0.0, "symmetry_number": 6}, "CO2": {"spin": "singlet", "reacting_bonds": ["C–O 1.16 Å, order 2.11"], "charges_e": ["C +0.35"], "dipole_D": 0.0, "symmetry_number": 2}}, "reaction_enthalpy_at_298_K_kJ_mol": {"ωB97M-V": -214.2, "PW6B95-D3(BJ)": -195.2, "PBE0-D3(BJ)": -189.5, "r²SCAN-D4": -123.4, "CCSD(T)": -147.4, "range": "90.8 kJ/mol, 52% of their mean size", "signs": "agree"}, "of_which_zero_point_kJ_mol": 4.4, "reaction_entropy_at_298_K_J_mol_K": 15.9, "ωB97M-V_reaction_free_energy_at_1_bar_kJ_mol": {"100 °C": -220.0, "200 °C": -221.4, "300 °C": -222.6, "400 °C": -223.8}, "paths": [{"whole_spin": "singlet", "tries": 248, "path": "The lowest found. A lower one may exist.", "stages": [{"saddle_between": "the reactants' complex and the products' complex, by descents in DFT", "imaginary_mode_cm-1": "820i", "enthalpy_over_the_free_reactants_at_298_K_kJ_mol": {"ωB97M-V": 107.7, "PW6B95-D3(BJ)": 95.2, "PBE0-D3(BJ)": 87.2, "r²SCAN-D4": 72.9, "range": "34.8 kJ/mol, 38% of their mean size", "signs": "agree"}, "of_which_zero_point_kJ_mol": -0.5, "entropy_at_298_K_J_mol_K": -118.4, "parting": ["Ru–O 1.78 Å, order 1.06"], "forming": ["C–O 1.76 Å, order 0.45"], "charge_on_the_first_reactants_atoms_e": -0.09, "spin_on_them": 0.37, "structure_Å": "Ru 0.00 0.00 0.00; O -0.91 0.82 1.16; O -1.23 -0.23 -1.27; O 1.19 1.00 -0.56; O 0.45 -1.47 0.60; C -2.86 0.38 -1.00; O -3.16 0.91 -0.04"}]}], "rates": {"°C": [100, 200, 300, 400], "log10_rate_constant_cm3_per_molecule_and_s": {"ωB97M-V": [-27.5, -24.2, -22.1, -20.5], "PW6B95-D3(BJ)": [-25.8, -22.9, -20.9, -19.5], "PBE0-D3(BJ)": [-24.6, -22.0, -20.2, -18.9], "r²SCAN-D4": [-22.6, -20.4, -18.9, -17.8], "range": [4.9, 3.8, 3.2, 2.7]}, "ωB97M-V_log10_chance_per_collision": [-18.2, -15.0, -12.8, -11.3], "ωB97M-V_limited_at_300_°C_by": "a saddle", "ωB97M-V_tunnelling_factor_at_the_highest_saddle": [1.6, 1.3, 1.2, 1.1]}, "doubts": ["Some of these results are doubtful; see the notes after them."], "notes_on_the_results": {"doubts": ["The singlet saddle mixes spins (⟨S²⟩ is 0.47 in ωB97M-V, for 0), so one determinant describes it poorly, and nothing was projected out.", "Only one of the two searches found the lowest saddle, and it found no other near it. So this pair's saddles are easily missed, and a far lower one may exist."]}, "run_times": ["search over shapes, conformers and spins, with the learned potential OrbMol-v2, 4 runs (2 to 5 atoms): 16 to 22 s each on 4 vCPUs (AMD EPYC, Intel Xeon).", "ωB97X-D3(BJ) relaxations and vibrations, and single points in four functionals, in PySCF, 2 runs (5 atoms): 175 to 1,691 s each on 8 vCPUs (AMD EPYC).", "ωB97X-D3(BJ) relaxations and vibrations, and single points in four functionals, in PySCF, 2 runs (2 to 3 atoms): 20 to 24 s each on 4 vCPUs (AMD EPYC).", "ωB97X-D3(BJ) relaxations and vibrations, and single points in four functionals, in PySCF (4 atoms): 480 s on 16 vCPUs (AMD EPYC).", "search for a reaction's path, with the learned potential OrbMol-v2, 2 runs (7 atoms): 178 to 283 s each on 16 vCPUs (AMD EPYC).", "ωB97X-D3(BJ) saddle search and vibrations, and single points in four functionals, in PySCF (7 atoms): 2,137 s on 8 vCPUs (AMD EPYC).", "CCSD(T) in a triple-zeta basis, and MP2 in that and a quadruple-zeta one, in PySCF (5 atoms): 329 s on 8 vCPUs (AMD EPYC).", "CCSD(T) in a triple-zeta basis, and MP2 in that and a quadruple-zeta one, in PySCF, 3 runs (2 to 4 atoms): 6 to 152 s each on 4 vCPUs (AMD EPYC)."]}